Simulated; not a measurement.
{"formula": "KV2AsO8", "space_group": "C2/m", "property": "effective masses", "method": {"name": "r²SCAN without spin–orbit coupling or phonons, as the bare bands' conductivity masses, averaged over each edge's carriers at 300 K", "program": "The DFT code and BoltzTraP2 26.3.1", "known_error": "We have no test on bands as narrow as its holes', whose masses depend strongly on the functional, and whose real carriers often hop as small polarons, while in our tests the electrons' masses of 12 semiconductors were 8% off HSE06's."}, "notes": ["A carrier's mass is the harmonic mean over directions.", "The distance to the next band is the least at one k-point, among the states within 0.1 eV of the edge.", "Values are capped at 50 mₑ. A heavier mass is only rough, and the interpolation's noise can make it far too light.", "Coordinates of k are in the reciprocal axes of the conventional cell.", "The remaining notes are on the crystal's structure and ground state.", "In a chromate or an alkali metal's vanadate, the gap in r²SCAN can be too wide, as four were by 15 to 23% in our tests."], "values": {"electron_mass_mₑ": 2.8, "electron_masses_by_direction_mₑ": {"along b": 1.0, "along a": 11, "normal to the ab plane": "over 50"}, "electron_density_of_states_mass_mₑ": 13, "effective_density_of_conduction_states_at_300_K_per_cm3": 1.2e+21, "conduction_bottom_at": "zone-boundary point k = (0.5, 0.5, −0.5)", "distance_to_the_next_conduction_band_eV": 0.58, "hole_mass_mₑ": 3.1, "hole_masses_by_direction_mₑ": {"along b": 1.6, "at 18° from [10−1]": 3.1, "at 12° from [101]": 28}, "hole_density_of_states_mass_mₑ": 4.2, "effective_density_of_valence_states_at_300_K_per_cm3": 2.2e+20, "valence_top_at": "zone-boundary point k = (0, 0, 0.5)", "distance_to_the_next_valence_band_eV": 0.31}, "structure": {"cell": {"a": 8.491, "b": 5.437, "c": 7.625, "beta": 94.13}, "sites": [["K", "2a", 0, 0, 0], ["V", "4i", 0.371, 0, 0.6949], ["As", "2c", 0, 0, 0.5], ["O", "4i", 0.2139, 0, 0.5402], ["O", "4i", 0.3178, 0, 0.893], ["O", "8j", 0.0145, 0.232, 0.3301]], "relaxed_in": "r²SCAN", "starting_structure": "a guess, made by putting other elements into another crystal's structure, and relaxing or resizing it with learned potentials"}, "ground_state": {"method": "r²SCAN", "program": "dft", "energy_above_hull_meV_per_atom": 3, "magnetic_order": "none"}, "notes_on_the_results": {"notes": ["Electrons, whose edge lies at the zone-boundary point k = (0.5, 0.5, −0.5): 1.02 mₑ along b, 10.8 along a and 350 normal to the ab plane, with a harmonic mean of 2.79. Their density-of-states mass, with all bands and valleys, is 12.8 mₑ. At the edge's own wavevector, the next band lies 0.77 eV higher. Among the states within 0.1 eV of the edge, that vertical distance falls to about 0.58 eV."]}, "run_times": {"this_property": ["r²SCAN single point with band energies (12 atoms, 63 k-points, bands at 88 k-points): 25 s on 4 vCPUs (Intel Xeon).", "r²SCAN single point with band energies, 4 runs (12 atoms, 63 k-points): from 12 s (bands at 266 k-points) to 33 s (bands at 320 k-points) on 16 vCPUs (Intel Xeon), summing to 77 s.", "BoltzTraP2, band interpolation and Boltzmann transport (12 atoms, 3 bands, 612 irreducible k-points): 7 s on 4 vCPUs (AMD EPYC).", "Together these used 23 vCPU-minutes."]}}